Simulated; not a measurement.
{"formula": "Cs2GeB4S9", "space_group": "C2", "property": "band gap", "method": {"name": "HSE06, without phonons or spin–orbit coupling, but for the values that name the coupling", "program": "dft", "known_error": "In our tests on 150 semiconductors to which it gave 1 to 4 eV, HSE06 missed the measured gap by 0.3 eV on average, and was up to about 1 eV too narrow in ionic ones."}, "notes": ["Coordinates of k are in the reciprocal axes of the conventional cell."], "structure": {"cell": {"a": 10.941, "b": 12.805, "c": 7.586, "beta": 131.87}, "sites": [["Cs", "2a", 0, 0, 0], ["Cs", "2b", 0, 0.2378, 0.5], ["Ge", "2a", 0, 0.5094, 0], ["B", "4c", 0.0948, 0.713, 0.8224], ["B", "4c", 0.1712, 0.8547, 0.5999], ["S", "2b", 0, 0.9459, 0.5], ["S", "4c", 0.1169, 0.7493, 0.3681], ["S", "4c", 0.153, 0.4286, 0.348], ["S", "4c", 0.1795, 0.5958, 0.0057], ["S", "4c", 0.2339, 0.2796, 0.1137]], "relaxed_in": "r²SCAN+rVV10", "starting_structure": "a guess, made by putting other elements into another crystal's structure, and relaxing or resizing it with learned potentials"}, "values": {"band_gap_eV": 3.17, "gap_type": "indirect", "valence_top_at": "Γ", "conduction_bottom_at": "zone-boundary point k = (0, 1, 0)", "least_direct_gap_eV": 3.33, "least_direct_gap_at": "zone-boundary point k = (0, 1, 0)", "band_gap_with_spin_orbit_eV": 3.17}, "ground_state": {"method": "r²SCAN+rVV10", "program": "dft", "energy_above_hull_meV_per_atom": 0, "band_gap_eV": 2.45, "magnetic_order": "none"}, "notes_on_the_results": {"notes": ["Spin–orbit coupling doesn't change the gap in r²SCAN on this structure, and so is taken not to change HSE06's."]}, "run_times": {"this_property": ["HSE06 single point with band energies (16 atoms, 3×3×3 k-mesh, bands at 5 k-points): 23 s on 16 vCPUs (AMD EPYC).", "r²SCAN single point (16 atoms, 3×3×3 k-mesh): 10 s on 4 vCPUs (AMD EPYC).", "r²SCAN single point (16 atoms, 5×5×5 k-mesh): 26 s on 16 vCPUs (Intel Xeon).", "r²SCAN single point with band energies, 2 runs (16 atoms, 3×3×3 k-mesh): 8 s (bands at 29 k-points) and 15 s (bands at 77 k-points) on 16 vCPUs (AMD EPYC).", "r²SCAN+SOC single point with band energies (16 atoms, 3×3×3 k-mesh, with a search for the band edges over many further k-points): 43 s on 16 vCPUs (AMD EPYC).", "Together these used 31 vCPU-minutes.", "Of these, the runs added for a study of the band edges with spin–orbit coupling (methods run: r²SCAN, r²SCAN+SOC) used 25 vCPU-minutes.", "A calculation may also rest on runs that weren't added for it."]}}